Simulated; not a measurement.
{"series": "Reactions of SiH3OCH3 in the gas: exchange at Si–CH3O", "what_changes": "the other molecule", "about": "These values are gathered from the members' own records, and the series may have further members that aren't given here. A pair of members is compared in the methods that have both. The methods disagree on it if two put it in opposite orders, each by more than any stated margin, and it's otherwise too close to tell if one is within that margin. Signs are counted likewise. A percentage is null where the mean size is within the margin. Agreement between methods doesn't show that they're right.", "quantities": [{"quantity": "the reaction's enthalpy at 298 K, in kJ/mol", "methods_and_checks": ["Single points in def2-TZVPD in PySCF, on ωB97X-D3(BJ) structures (or in a few cases ωB97X-V's) that the learned potential OrbMol-v2 proposed, with harmonic thermal terms. Each is one reaction of free molecules in the gas, which was listed by rule, and the pair may react faster in another way. Against measurements on small molecules, ωB97M-V missed three of our five marks. Its reaction enthalpies are off by 7 kJ/mol on average (8%) in 27 cases with no transition metal, which passed, and by 20 (24%) in 14 with one, which missed. Its 16 rates of abstraction are off threefold on average, which passed. Its 12 other rates are off twentyfold, and their changes between like cases by 106%, which missed. The worst are its only two of transition metals: Ti(NMe2)4 with NH3 is ten million times too slow, for no known reason, and Fe(CO)4 with H2, which changes spin, 20,000 times too fast. Its 20 activation energies are off by 7 kJ/mol (42%), which missed. In that order CCSD(T), which lacks that Ti case, is off by 6%, 16%, elevenfold, eightfold and 21%. Four more cases have no calculated rate. Nearly all the rates are of silanes and germanes, and none is of Mo, W, Ru, Rh or Ir, nor of an exchange between centres, a silylation, an addition to an oxo or a transfer of O."], "members": [{"member": "SiH3OCH3 + AlH3 → SiH4 + AlH2(CH3O)", "note": "Its own record has doubts.", "ωB97M-V": -53.3, "PW6B95-D3(BJ)": -55.3, "PBE0-D3(BJ)": -54.6, "r²SCAN-D4": -57.9}, {"member": "SiH3OCH3 + BH3 → SiH4 + BH2OCH3", "note": "Its own record has doubts.", "ωB97M-V": -71.8, "PW6B95-D3(BJ)": -77.4, "PBE0-D3(BJ)": -77.5, "r²SCAN-D4": -75.3}, {"member": "SiH3OCH3 + H2 → SiH4 + CH3OH", "ωB97M-V": 75.8, "PW6B95-D3(BJ)": 74.9, "PBE0-D3(BJ)": 68.3, "r²SCAN-D4": 79.1}], "agreement": {"margin": 4.0, "all methods": {"on_each_member's_sign": {"agree": 3, "disagree": 0}, "on_each_pair's_order": {"agree": 3, "disagree": 0}}, "PW6B95-D3(BJ) against ωB97M-V": {"on_each_member's_sign": {"agree": 3, "disagree": 0}, "on_each_pair's_order": {"agree": 3, "disagree": 0}, "mean_difference": -2.83, "mean_absolute_difference_as_percent_of_the_mean_size": 4.2, "mean_absolute_difference_in_changes_between_members_as_percent_of_their_mean_size": 3.2}, "PBE0-D3(BJ) against ωB97M-V": {"on_each_member's_sign": {"agree": 3, "disagree": 0}, "on_each_pair's_order": {"agree": 3, "disagree": 0}, "mean_difference": -4.83, "mean_absolute_difference_as_percent_of_the_mean_size": 7.2, "mean_absolute_difference_in_changes_between_members_as_percent_of_their_mean_size": 4.2}, "r²SCAN-D4 against ωB97M-V": {"on_each_member's_sign": {"agree": 3, "disagree": 0}, "on_each_pair's_order": {"agree": 3, "disagree": 0}, "mean_difference": -1.6, "mean_absolute_difference_as_percent_of_the_mean_size": 5.7, "mean_absolute_difference_in_changes_between_members_as_percent_of_their_mean_size": 5.4}}}, {"quantity": "the enthalpy of the fastest path's highest saddle over the free reactants at 298 K, in kJ/mol", "methods_and_checks": ["Single points in def2-TZVPD in PySCF, on ωB97X-D3(BJ) structures (or in a few cases ωB97X-V's) that the learned potential OrbMol-v2 proposed, with harmonic thermal terms. Each is one reaction of free molecules in the gas, which was listed by rule, and the pair may react faster in another way. Against measurements on small molecules, ωB97M-V missed three of our five marks. Its reaction enthalpies are off by 7 kJ/mol on average (8%) in 27 cases with no transition metal, which passed, and by 20 (24%) in 14 with one, which missed. Its 16 rates of abstraction are off threefold on average, which passed. Its 12 other rates are off twentyfold, and their changes between like cases by 106%, which missed. The worst are its only two of transition metals: Ti(NMe2)4 with NH3 is ten million times too slow, for no known reason, and Fe(CO)4 with H2, which changes spin, 20,000 times too fast. Its 20 activation energies are off by 7 kJ/mol (42%), which missed. In that order CCSD(T), which lacks that Ti case, is off by 6%, 16%, elevenfold, eightfold and 21%. Four more cases have no calculated rate. Nearly all the rates are of silanes and germanes, and none is of Mo, W, Ru, Rh or Ir, nor of an exchange between centres, a silylation, an addition to an oxo or a transfer of O."], "members": [{"member": "SiH3OCH3 + AlH3 → SiH4 + AlH2(CH3O)", "note": "Its own record has doubts.", "ωB97M-V": -45.1, "PW6B95-D3(BJ)": -53.5, "PBE0-D3(BJ)": -54.7, "r²SCAN-D4": -56.7}, {"member": "SiH3OCH3 + BH3 → SiH4 + BH2OCH3", "note": "Its own record has doubts.", "ωB97M-V": -7.3, "PW6B95-D3(BJ)": -18.4, "PBE0-D3(BJ)": -24.0, "r²SCAN-D4": -18.6}, {"member": "SiH3OCH3 + H2 → SiH4 + CH3OH", "ωB97M-V": 211.4, "PW6B95-D3(BJ)": 210.5, "PBE0-D3(BJ)": 196.0, "r²SCAN-D4": 200.6}], "agreement": {"margin": 4.0, "all methods": {"on_each_member's_sign": {"agree": 3, "disagree": 0}, "on_each_pair's_order": {"agree": 3, "disagree": 0}}, "PW6B95-D3(BJ) against ωB97M-V": {"on_each_member's_sign": {"agree": 3, "disagree": 0}, "on_each_pair's_order": {"agree": 3, "disagree": 0}, "mean_difference": -6.8, "mean_absolute_difference_as_percent_of_the_mean_size": 7.7, "mean_absolute_difference_in_changes_between_members_as_percent_of_their_mean_size": 4.0}, "PBE0-D3(BJ) against ωB97M-V": {"on_each_member's_sign": {"agree": 3, "disagree": 0}, "on_each_pair's_order": {"agree": 3, "disagree": 0}, "mean_difference": -13.9, "mean_absolute_difference_as_percent_of_the_mean_size": 15.8, "mean_absolute_difference_in_changes_between_members_as_percent_of_their_mean_size": 2.8}, "r²SCAN-D4 against ωB97M-V": {"on_each_member's_sign": {"agree": 3, "disagree": 0}, "on_each_pair's_order": {"agree": 3, "disagree": 0}, "mean_difference": -11.2, "mean_absolute_difference_as_percent_of_the_mean_size": 12.8, "mean_absolute_difference_in_changes_between_members_as_percent_of_their_mean_size": 0.3}}}]}